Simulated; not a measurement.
{"material": "Pm-3m MgAg(110) on P6₃/mmc Na₃P(10-11)", "family": "metals on semiconductors and insulators", "design": {"substrate": "Na3P", "film": "MgAg", "fit": 1}, "method": "One abrupt interface between two stoichiometric slabs in vacuum, at 0 K, with the film strained to the substrate. Indices are on the axes of each space group's standard setting. Each crystal was relaxed beforehand in r²SCAN+rVV10 in VASP. The learned potential PET-MAD ranked its faces and endings, and with D3 chose the arrangement, and but for magnetic metals and some other magnets set the film's thinning and inner displacements and each slab's far face, which DFT holds as they are. r²SCAN+rVV10 in our DFT code (PAW, 480 eV, dipole correction) relaxed up to 6 Å on each side of the interface, and the same atoms of each slab alone, for up to three pairs of endings. The values are those of the pair with the highest work of separation less the cost of its two cuts, which is the potential's less what the bare slabs gain in DFT. Band edges are those of the unstrained bulk crystals in HSE06, plus any spin–orbit shift from r²SCAN in VASP, lined up by the atoms' potentials in each slab's middle, and followed to the interface along any field there.", "check_against_measurements": {"summary": "The barriers were compared with published measurements on 249 pairs, whatever face was measured and with a pair's two barriers related by its measured gap, and were 0.45 eV off for electrons and 0.53 for holes (root mean square), with the largest misses on wide gaps. Their differences between two substrates under one metal beat predicting none, though for electrons only narrowly without the gaps of over 5 eV, but those between two metals on one substrate didn't: they were 0.44 eV off against 0.38, though 70% of those measured at 0.2 eV or more had the right sign. The works were compared with those of 62 pairs, mostly from liquid drops on ceramics or glass and then raised by 28% (the median by which the solid metals' calculated surface energies exceed their liquids' measured surface tensions), and were 0.76 J/m² too high on average, most of all on nitrides, SiC and diamond, and their differences were worse than predicting none (1.04 against 0.54 J/m²). The dipole is unchecked. Where two metals' barriers were calculated to differ by 0.65 eV or more, the measured difference was typically a third of that, so a ranking of metals is the calculation's, and may not hold in real contacts. The 25 electron barriers that were calculated at 0.6 eV or less, with 1.5 eV or more for holes, were 0.5 eV too low on average. About a fifth of the library was added after this comparison: most of its magnets, ordered alloys and semimetals, every crystal of over 24 atoms, and those with Pr, Nd or a noble gas. Eleven electron barriers with those metals, seven of them Cr's, were then 0.77 eV off, or 0.43 without Cr on BN, which was 2.2 eV too low. Three more were stopped unfinished.", "properties": {"electron barrier": {"bar": "missed, with an error in a change of substrate of 0.63 eV, against a bar of 0.40 and 1.31 for predicting no change", "least_change_taken_as_resolved": "0.65 eV"}, "hole barrier": {"bar": "missed, with an error in a change of substrate of 0.80 eV, against a bar of 0.40 and 1.71 for predicting no change", "least_change_taken_as_resolved": "0.8 eV"}}, "failed": {"a barrier's change between two metals on one substrate": "an error of 0.44 eV, against a bar of 0.40 and 0.38 for predicting no change", "work of separation": "an error in a change of 1.04 J/m², against a bar of 0.45 and 0.54 for predicting no change"}}, "known_limit": "Against measurements of liquid metals on crystals with a gap, this method's works of separation did worse than predicting no change. They are those of ideal, clean faces, and can be many times the measured ones, above all on diamond, SiC and nitrides.", "warnings": ["Nothing tests how far the two crystals would react in time, or whether this interface could be grown. Other faces, endings or oxygen contents can give very different values."], "caution": "Some of these results are doubtful; see the notes after them.", "substrate": {"formula": "Na3P", "space_group": "P6_3/mmc", "lattice_lengths_A": [4.899, 4.899, 8.735], "face": "(10-11)", "cells_in_the_ending": 1, "outer_planes_before_relaxing": "Na, Na₂ at 0.6 Å, P at 1.3 Å, P at 1.9 Å", "on_the_relaxed_bare_face": "each element's outermost atom lies at a depth of 0.0 Å for Na and 1.1 Å for P", "hse06_gap_eV": 1.16, "r2scan_rvv10_gap_without_spin_orbit_coupling_eV": 1.0, "spin_orbit_coupling_included": false, "bare_ionisation_energy_eV": 3.0, "bare_electron_affinity_eV": 1.84}, "film": {"formula": "MgAg", "space_group": "Pm-3m", "lattice_lengths_A": [3.286, 3.286, 3.286], "face": "(110)", "cells_in_the_ending": 1, "outer_planes_before_relaxing": "MgAg, MgAg at 2.3 Å", "on_the_relaxed_bare_face": "each element's outermost atom lies at a depth of 0.0 Å for Mg and 0.2 Å for Ag", "note": "The lattice lengths are the unstrained crystal's, and the bare levels the strained film's.", "bare_work_function_eV": 4.1}, "fit": "9 cells of MgAg(110) on 3 of Na₃P(10-11), with [001] along [2-1-1-3], in 142.7 Å² and 234 atoms; the film is strained by +2.9% and +0.9% in the plane and −1.0% along its normal", "values": {"electron_barrier_eV": -0.06, "hole_barrier_eV": 1.22, "work_of_separation_J_per_m2": 0.75, "shortest_distance_across_A": 2.67, "interface_dipole_eV": 2.31}, "standard_errors": {"electron_barrier_eV": 0.06, "hole_barrier_eV": 0.06, "interface_dipole_eV": 0.06}, "definitions": {"electron_barrier_eV": "The substrate's conduction edge less the Fermi level.", "hole_barrier_eV": "The Fermi level less the substrate's valence edge.", "work_of_separation_J_per_m2": "The energy to part the interface into two relaxed slabs, with the film still strained.", "shortest_distance_across_A": "The shortest distance between an atom of the substrate and one of the film.", "interface_dipole_eV": "How far joining raises the film's levels against the substrate's, from where a common vacuum level puts them.", "standard_errors": "Rough allowances for tied endings, a field in a slab, charge in r²SCAN's bands or a semimetal's gap on the k-mesh. They aren't statistical, and leave out the method's own error."}, "search": ["the learned potential PET-MAD, with D3's dispersion, relaxed 32 placings of 2 pairs of endings, and has a work of separation of 0.94 J/m² for this one", "Na₃P ends, before relaxing and in one cell of its face, in Na, Na₂ at 0.6 Å, P at 1.3 Å, P at 1.9 Å", "MgAg ends, before relaxing and in one cell of its face, in MgAg, MgAg at 2.3 Å"], "other_endings": ["in the same DFT with Na₃P ending in Na, Na₂ at 1.3 Å, P at 1.9 Å, P at 2.6 Å, which ranks 0.02 J/m² behind: electron barrier −0.04 eV, hole barrier 1.20 eV, dipole +2.37 eV and work of separation 0.76 J/m², with a bare ionisation energy of 2.92 eV for Na₃P and Ag–Na nearest across (its joined cell's furthest atom, of Na, moved 1.32 Å; less sure, for a negative barrier and a rearranged joined cell)"], "bonding": "shortest distance across 2.67 Å (Mg–P, the film's atom first); contacts within 1.17 times their covalent radii and 0.7 Å of both atoms' shortest: Mg–P 2.8 per nm² at 2.67–2.77 Å, Ag–P 0.7 per nm² at 2.84 Å, Ag–Na 8.4 per nm² at 2.89–3.46 Å, Mg–Na 8.4 per nm² at 2.98–3.43 Å", "structure": {"cell_A": [[2.45, 9.71, 0.0], [-14.697, 0.0, 0.0], [0.0, 0.0, 48.0]], "symbols": "Na Na Na P P Na Na Na Na Na Na P P Na Na Na Na Na Na P P Na Na Na Na Na Na P P Na Na Na Na Na Na P P Na Na Na Na Na Na P P Na Na Na Na Na Na P P Na Na Na Na Na Na P P Na Na Na Na Na Na P P Na Na Na Na Na Na P P Na Na Na Na Na Na P P Na Na Na Na Na Na P P Na Na Na Na Na Na P P Na Na Na Na Na Na P P Na Na Na Na Na Na P P Na Na Na Na Na Na P P Na Na Na Na Na Na P P Na Na Na Na Na Na P P Na Na Na Mg Ag Mg Ag Mg Ag Mg Ag Mg Ag Mg Ag Mg Ag Mg Ag Mg Ag Mg Ag Mg Ag Mg Ag Mg Ag Mg Ag Mg Ag Mg Ag Mg Ag Mg Ag Mg Ag Mg Ag Mg Ag Mg Ag Mg Ag Mg Ag Mg Ag Mg Ag Mg Ag Mg Ag Mg Ag Mg Ag Mg Ag Mg Ag Mg Ag Mg Ag Mg Ag Mg Ag Mg Ag Mg Ag Mg Ag Mg Ag Mg Ag Mg Ag Mg Ag Mg Ag Mg Ag", "substrate_atoms": 144, "positions_from_the_learned_potential_A": [[-7.34, 4.2, 7.43], [-9.8, 6.99, 7.57], [-9.8, 0.28, 7.72], [-7.35, 1.7, 8.58], [-7.35, 6.85, 8.94], [-9.79, 8.97, 9.83], [-9.8, 2.5, 9.66], [-7.35, 4.32, 10.44], [-9.8, 6.18, 10.81], [-7.35, 8.14, 11.57], [-7.35, 1.69, 11.61], [-9.8, 3.68, 12.25], [-9.8, 8.81, 12.84], [-9.8, 1.04, 13.47], [-7.35, 4.26, 13.48], [-9.8, 6.2, 14.11], [-7.35, 8.1, 14.76], [-7.35, 0.33, 15.39], [-9.8, 3.55, 15.39], [-7.35, 5.5, 16.02], [-9.8, 0.95, 16.66], [-7.35, 2.89, 17.29], [-9.8, 6.11, 17.3], [-7.35, 8.05, 17.92], [-7.35, 0.24, 18.57], [-9.8, 2.18, 19.2], [-7.35, 5.41, 19.21], [-9.8, 7.35, 19.84], [-7.35, 2.8, 20.48], [-9.8, 4.74, 21.1], [-7.35, 7.97, 21.11], [-7.35, 0.2, 21.74], [-9.8, 2.1, 22.39], [-7.35, 4.04, 23.02], [-9.8, 7.26, 23.03], [-7.35, 9.2, 23.66], [-9.84, 4.74, 24.45], [-7.38, 6.66, 25.0], [-7.34, 0.12, 24.86], [-9.78, 2.06, 25.58], [-7.39, 3.91, 25.95], [-9.83, 5.78, 27.39], [-7.28, 9.14, 26.77], [-7.37, 1.45, 27.32], [-7.33, 6.75, 28.33], [-9.64, 8.59, 28.84], [-9.83, 1.7, 28.81], [-7.04, 3.9, 28.92], [-2.44, 4.2, 7.43], [-4.9, 6.99, 7.57], [-4.9, 0.28, 7.72], [-2.45, 1.7, 8.58], [-2.45, 6.85, 8.94], [-4.89, 8.97, 9.83], [-4.9, 2.5, 9.66], [-2.45, 4.32, 10.44], [-4.9, 6.18, 10.81], [-2.45, 8.14, 11.57], [-2.45, 1.69, 11.61], [-4.9, 3.68, 12.25], [-4.9, 8.81, 12.84], [-4.9, 1.04, 13.47], [-2.45, 4.26, 13.48], [-4.9, 6.2, 14.11], [-2.45, 8.1, 14.76], [-2.45, 0.33, 15.39], [-4.9, 3.55, 15.39], [-2.45, 5.5, 16.02], [-4.9, 0.95, 16.66], [-2.45, 2.89, 17.29], [-4.9, 6.11, 17.3], [-2.45, 8.05, 17.92], [-2.45, 0.24, 18.57], [-4.9, 2.18, 19.2], [-2.45, 5.41, 19.21], [-4.9, 7.35, 19.84], [-2.45, 2.8, 20.48], [-4.9, 4.74, 21.1], [-2.45, 7.97, 21.11], [-2.45, 0.2, 21.74], [-4.9, 2.1, 22.39], [-2.45, 4.04, 23.02], [-4.9, 7.26, 23.03], [-2.45, 9.2, 23.66], [-4.91, 4.73, 24.38], [-2.41, 6.64, 25.0], [-2.45, 0.07, 24.87], [-4.9, 2.09, 25.57], [-2.43, 3.92, 25.95], [-4.88, 5.84, 27.16], [-2.44, 9.13, 26.73], [-2.49, 1.39, 27.29], [-2.4, 6.68, 28.23], [-4.83, 8.54, 28.79], [-4.92, 1.59, 28.8], [-2.37, 3.84, 28.86], [-12.24, 4.2, 7.43], [-0.0, 6.99, 7.57], [-0.0, 0.28, 7.72], [-12.25, 1.7, 8.58], [-12.25, 6.85, 8.94], [0.01, 8.97, 9.83], [-0.0, 2.5, 9.66], [-12.25, 4.32, 10.44], [-0.0, 6.18, 10.81], [-12.25, 8.14, 11.57], [-12.25, 1.69, 11.61], [-0.0, 3.68, 12.25], [-0.0, 8.81, 12.84], [0.0, 1.04, 13.47], [-12.25, 4.26, 13.48], [-0.0, 6.2, 14.11], [-12.25, 8.1, 14.76], [-12.25, 0.33, 15.39], [-0.0, 3.55, 15.39], [-12.25, 5.5, 16.02], [-0.0, 0.95, 16.66], [-12.25, 2.89, 17.29], [0.0, 6.11, 17.3], [-12.25, 8.05, 17.92], [-12.25, 0.24, 18.57], [0.0, 2.18, 19.2], [-12.25, 5.41, 19.21], [0.0, 7.35, 19.84], [-12.25, 2.8, 20.48], [0.0, 4.74, 21.1], [-12.25, 7.97, 21.11], [-12.25, 0.2, 21.74], [0.0, 2.1, 22.39], [-12.25, 4.04, 23.02], [-0.0, 7.26, 23.03], [-12.25, 9.2, 23.66], [0.03, 4.74, 24.44], [-12.24, 6.57, 24.76], [-12.25, 0.05, 24.89], [-0.05, 2.0, 25.58], [-12.29, 3.76, 25.86], [0.13, 5.8, 27.4], [-12.22, 9.03, 26.89], [-12.31, 1.37, 27.32], [-12.17, 6.74, 29.06], [-0.11, 8.63, 28.89], [-0.13, 1.6, 28.81], [-12.18, 3.67, 28.95], [-13.66, 1.98, 40.57], [-1.68, 0.9, 40.39], [-1.27, 2.52, 38.2], [-14.06, 0.36, 38.26], [-13.65, 1.98, 35.95], [-1.68, 0.9, 35.95], [-1.24, 2.5, 33.72], [-14.06, 0.22, 33.63], [-13.61, 1.98, 31.57], [-1.68, 0.91, 31.42], [-3.59, 3.06, 40.57], [-6.31, 1.98, 40.39], [-5.9, 3.6, 38.2], [-3.99, 1.44, 38.26], [-3.58, 3.06, 35.95], [-6.3, 1.98, 35.95], [-5.89, 3.62, 33.71], [-3.98, 1.47, 33.79], [-3.63, 3.01, 31.55], [-6.33, 2.06, 31.46], [-8.22, 4.14, 40.57], [-10.94, 3.06, 40.39], [-10.52, 4.68, 38.2], [-8.62, 2.52, 38.26], [-8.21, 4.14, 35.95], [-10.93, 3.06, 35.95], [-10.53, 4.77, 33.64], [-8.62, 2.55, 33.79], [-8.32, 4.11, 31.59], [-10.93, 3.03, 31.55], [-12.03, 8.46, 40.57], [-0.05, 7.38, 40.39], [0.36, 8.99, 38.2], [-12.43, 6.84, 38.26], [-12.02, 8.45, 35.95], [-0.04, 7.38, 35.95], [0.35, 9.05, 33.72], [-12.49, 6.88, 33.63], [-12.03, 8.41, 31.17], [-0.12, 7.49, 31.61], [-1.96, 9.53, 40.57], [-4.68, 8.46, 40.39], [-6.71, 0.36, 38.2], [-2.36, 7.92, 38.26], [-1.95, 9.53, 35.95], [-4.67, 8.45, 35.95], [-6.71, 0.4, 33.75], [-2.42, 7.79, 33.59], [-2.02, 9.6, 31.55], [-4.67, 8.45, 31.66], [-9.03, 0.9, 40.57], [-9.3, 9.54, 40.39], [-11.34, 1.44, 38.2], [-6.98, 8.99, 38.26], [-9.02, 0.9, 35.95], [-9.3, 9.53, 35.95], [-11.32, 1.44, 33.77], [-7.04, 8.81, 33.59], [-8.94, 0.9, 31.6], [-9.18, 9.67, 31.53], [-12.84, 5.22, 40.57], [-0.87, 4.14, 40.39], [-0.45, 5.76, 38.2], [-13.24, 3.6, 38.26], [-12.83, 5.22, 35.95], [-0.86, 4.14, 35.95], [-0.45, 5.73, 33.67], [-13.18, 3.69, 33.67], [-13.01, 5.34, 31.28], [-0.87, 4.02, 31.46], [-2.77, 6.3, 40.57], [-5.49, 5.22, 40.39], [-5.08, 6.84, 38.2], [-3.17, 4.68, 38.26], [-2.76, 6.3, 35.95], [-5.49, 5.22, 35.95], [-5.08, 6.75, 33.68], [-3.1, 4.76, 33.59], [-2.75, 6.41, 30.79], [-5.48, 5.12, 31.4], [-7.4, 7.38, 40.57], [-10.12, 6.3, 40.39], [-9.71, 7.92, 38.2], [-7.8, 5.76, 38.26], [-7.39, 7.38, 35.95], [-10.11, 6.3, 35.95], [-9.75, 7.8, 33.49], [-7.74, 5.84, 33.63], [-7.37, 7.28, 30.88], [-10.3, 6.01, 30.96]], "relaxed_positions_A": [[-7.34, 4.2, 7.43], [-9.8, 6.99, 7.57], [-9.8, 0.28, 7.72], [-7.35, 1.7, 8.58], [-7.35, 6.85, 8.94], [-9.79, 8.97, 9.83], [-9.8, 2.5, 9.66], [-7.35, 4.32, 10.44], [-9.8, 6.18, 10.81], [-7.35, 8.14, 11.57], [-7.35, 1.69, 11.61], [-9.8, 3.68, 12.25], [-9.8, 8.81, 12.84], [-9.8, 1.04, 13.47], [-7.35, 4.26, 13.48], [-9.8, 6.2, 14.11], [-7.35, 8.1, 14.76], [-7.35, 0.33, 15.39], [-9.8, 3.55, 15.39], [-7.35, 5.5, 16.02], [-9.8, 0.95, 16.66], [-7.35, 2.89, 17.29], [-9.8, 6.11, 17.3], [-7.35, 8.05, 17.92], [-7.35, 0.24, 18.57], [-9.8, 2.18, 19.2], [-7.35, 5.41, 19.21], [-9.8, 7.35, 19.84], [-7.35, 2.8, 20.48], [-9.8, 4.74, 21.1], [-7.35, 7.97, 21.11], [-7.35, 0.2, 21.74], [-9.8, 2.1, 22.39], [-7.35, 4.04, 23.02], [-9.8, 7.26, 23.03], [-7.35, 9.2, 23.66], [-9.84, 4.74, 24.41], [-7.4, 6.68, 25.04], [-7.34, 0.12, 24.87], [-9.78, 2.07, 25.58], [-7.39, 3.95, 26.0], [-9.84, 5.77, 27.45], [-7.29, 9.18, 26.82], [-7.36, 1.45, 27.3], [-7.33, 6.74, 28.26], [-9.65, 8.59, 28.9], [-9.79, 1.75, 28.84], [-6.98, 3.93, 28.97], [-2.44, 4.2, 7.43], [-4.9, 6.99, 7.57], [-4.9, 0.28, 7.72], [-2.45, 1.7, 8.58], [-2.45, 6.85, 8.94], [-4.89, 8.97, 9.83], [-4.9, 2.5, 9.66], [-2.45, 4.32, 10.44], [-4.9, 6.18, 10.81], [-2.45, 8.14, 11.57], [-2.45, 1.69, 11.61], [-4.9, 3.68, 12.25], [-4.9, 8.81, 12.84], [-4.9, 1.04, 13.47], [-2.45, 4.26, 13.48], [-4.9, 6.2, 14.11], [-2.45, 8.1, 14.76], [-2.45, 0.33, 15.39], [-4.9, 3.55, 15.39], [-2.45, 5.5, 16.02], [-4.9, 0.95, 16.66], [-2.45, 2.89, 17.29], [-4.9, 6.11, 17.3], [-2.45, 8.05, 17.92], [-2.45, 0.24, 18.57], [-4.9, 2.18, 19.2], [-2.45, 5.41, 19.21], [-4.9, 7.35, 19.84], [-2.45, 2.8, 20.48], [-4.9, 4.74, 21.1], [-2.45, 7.97, 21.11], [-2.45, 0.2, 21.74], [-4.9, 2.1, 22.39], [-2.45, 4.04, 23.02], [-4.9, 7.26, 23.03], [-2.45, 9.2, 23.66], [-4.9, 4.71, 24.34], [-2.38, 6.65, 25.03], [-2.45, 0.09, 24.87], [-4.91, 2.11, 25.6], [-2.43, 3.95, 25.99], [-4.88, 5.87, 27.1], [-2.43, 9.14, 26.75], [-2.49, 1.39, 27.29], [-2.42, 6.65, 28.19], [-4.84, 8.52, 28.81], [-4.93, 1.59, 28.84], [-2.37, 3.85, 28.9], [-12.24, 4.2, 7.43], [-0.0, 6.99, 7.57], [-0.0, 0.28, 7.72], [-12.25, 1.7, 8.58], [-12.25, 6.85, 8.94], [0.01, 8.97, 9.83], [-0.0, 2.5, 9.66], [-12.25, 4.32, 10.44], [-0.0, 6.18, 10.81], [-12.25, 8.14, 11.57], [-12.25, 1.69, 11.61], [-0.0, 3.68, 12.25], [0.0, 8.81, 12.84], [0.0, 1.04, 13.47], [-12.25, 4.26, 13.48], [0.0, 6.2, 14.11], [-12.25, 8.1, 14.76], [-12.25, 0.33, 15.39], [0.0, 3.55, 15.39], [-12.25, 5.5, 16.02], [0.0, 0.95, 16.66], [-12.25, 2.89, 17.29], [0.0, 6.11, 17.3], [-12.25, 8.05, 17.92], [-12.25, 0.24, 18.57], [0.0, 2.18, 19.2], [-12.25, 5.41, 19.21], [0.0, 7.35, 19.84], [-12.25, 2.8, 20.48], [0.0, 4.74, 21.1], [-12.25, 7.97, 21.11], [-12.25, 0.2, 21.74], [0.0, 2.1, 22.39], [-12.25, 4.04, 23.02], [0.0, 7.26, 23.03], [-12.25, 9.2, 23.66], [0.04, 4.72, 24.4], [-12.24, 6.58, 24.78], [-12.25, 0.07, 24.9], [-0.05, 2.01, 25.61], [-12.28, 3.76, 25.88], [0.15, 5.8, 27.46], [-12.24, 9.02, 26.96], [-12.29, 1.38, 27.33], [-12.16, 6.73, 29.08], [-0.12, 8.61, 28.96], [-0.15, 1.62, 28.85], [-12.16, 3.68, 29.01], [-13.67, 1.98, 40.65], [-1.7, 0.9, 40.47], [-1.28, 2.52, 38.28], [-14.08, 0.36, 38.34], [-13.66, 1.98, 36.03], [-1.69, 0.9, 36.03], [-1.25, 2.49, 33.78], [-14.04, 0.23, 33.71], [-13.6, 1.97, 31.6], [-1.68, 0.89, 31.51], [-3.6, 3.06, 40.65], [-6.32, 1.98, 40.47], [-5.91, 3.6, 38.28], [-4.0, 1.44, 38.34], [-3.59, 3.06, 36.03], [-6.32, 1.98, 36.03], [-5.91, 3.62, 33.78], [-3.99, 1.46, 33.84], [-3.62, 3.0, 31.6], [-6.32, 2.06, 31.54], [-8.23, 4.14, 40.65], [-10.95, 3.06, 40.47], [-10.54, 4.67, 38.28], [-8.63, 2.52, 38.34], [-8.22, 4.13, 36.03], [-10.94, 3.06, 36.03], [-10.54, 4.76, 33.71], [-8.63, 2.52, 33.84], [-8.31, 4.11, 31.63], [-10.92, 3.02, 31.6], [-12.04, 8.45, 40.65], [-0.06, 7.37, 40.47], [0.35, 8.99, 38.28], [-12.44, 6.83, 38.34], [-12.03, 8.45, 36.03], [-0.06, 7.37, 36.03], [0.35, 9.04, 33.8], [-12.49, 6.87, 33.67], [-12.06, 8.41, 31.22], [-0.14, 7.51, 31.68], [-1.97, 9.53, 40.65], [-4.69, 8.45, 40.47], [-6.73, 0.36, 38.28], [-2.37, 7.91, 38.34], [-1.96, 9.53, 36.03], [-4.68, 8.45, 36.03], [-6.71, 0.38, 33.8], [-2.42, 7.8, 33.67], [-2.02, 9.6, 31.6], [-4.66, 8.4, 31.69], [-9.05, 0.9, 40.65], [-9.32, 9.53, 40.47], [-11.35, 1.44, 38.28], [-7.0, 8.99, 38.34], [-9.04, 0.9, 36.03], [-9.31, 9.53, 36.03], [-11.33, 1.44, 33.83], [-7.04, 8.83, 33.67], [-8.92, 0.87, 31.63], [-9.16, 9.65, 31.58], [-12.86, 5.21, 40.65], [-0.88, 4.14, 40.47], [-0.47, 5.75, 38.28], [-13.26, 3.6, 38.34], [-12.85, 5.21, 36.03], [-0.87, 4.13, 36.03], [-0.47, 5.73, 33.72], [-13.2, 3.68, 33.73], [-13.07, 5.35, 31.31], [-0.89, 4.01, 31.52], [-2.79, 6.29, 40.65], [-5.51, 5.22, 40.47], [-5.09, 6.83, 38.28], [-3.19, 4.67, 38.34], [-2.78, 6.29, 36.03], [-5.5, 5.21, 36.03], [-5.09, 6.76, 33.75], [-3.12, 4.76, 33.64], [-2.7, 6.4, 30.83], [-5.45, 5.14, 31.5], [-7.41, 7.37, 40.65], [-10.13, 6.29, 40.47], [-9.72, 7.91, 38.28], [-7.82, 5.75, 38.34], [-7.4, 7.37, 36.03], [-10.13, 6.29, 36.03], [-9.75, 7.8, 33.54], [-7.74, 5.84, 33.68], [-7.37, 7.26, 30.89], [-10.32, 6.03, 31.12]], "largest_force_eV_per_A": 0.021}, "notes_on_the_results": {"warnings": ["A negative barrier's size isn't reliable, since the edges were corrected after the charge had settled, and the k-mesh misses the band's extremum. It means that there is little or no barrier, and that the other is about the gap."]}, "run_times": ["structure search with the learned potential PET-MAD and D3 (234 atoms): 300 s on 16 vCPUs (AMD EPYC).", "r²SCAN+rVV10 potentials and edges of a bulk crystal in our DFT code (8 atoms): 24 s on 16 vCPUs (Intel Xeon).", "HSE06 band edges of a bulk crystal in our DFT code (8 atoms): 6 s on 16 vCPUs (AMD EPYC).", "r²SCAN+rVV10 relaxation of a slab in our DFT code, 5 runs (90 to 234 atoms): 137 to 1,762 s each on 16 vCPUs (Intel Xeon).", "r²SCAN+rVV10 single point of a slab in our DFT code, 5 runs (90 to 234 atoms): 111 to 698 s each on 16 vCPUs (Intel Xeon)."]}